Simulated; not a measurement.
{"material": "P4/nmm ThOS(001) on P2₁3 ZrOS(100)", "family": "junctions of semiconductors and insulators", "design": {"substrate": "ZrOS", "film": "ThOS", "fit": 1}, "method": "One abrupt interface between two stoichiometric slabs in vacuum, at 0 K, with the film strained to the substrate. Indices are on the axes of each space group's standard setting. Each crystal was relaxed beforehand in r²SCAN+rVV10 in VASP. The learned potential PET-MAD ranked its faces and endings, and with D3 chose the arrangement, and but for magnetic metals and some other magnets set the film's thinning and inner displacements and each slab's far face, which DFT holds as they are. r²SCAN+rVV10 in our DFT code (PAW, 480 eV, dipole correction) relaxed up to 6 Å on each side of the interface, and the same atoms of each slab alone, for up to three pairs of endings. The values are those of the pair with the highest work of separation less the cost of its two cuts, which is the potential's less what the bare slabs gain in DFT. Band edges are those of the unstrained bulk crystals in HSE06, plus any spin–orbit shift from r²SCAN in VASP, lined up by the atoms' potentials in each slab's middle, and followed to the interface along any field there.", "check_against_measurements": {"summary": "The valence offsets were compared with published measurements on 103 pairs, whatever face was measured, and the conduction offsets on 40, many of them derived from measured gaps. They were 0.91 and 0.93 eV off (root mean square). Half of the valence offsets were within 0.38 eV, but 19 missed by over 1 eV, and the worst by 3.9 eV. Sorted afterwards, those with a face that is said to be made neutral by a partly filled plane, or with a warning of a field, did no better than predicting no change, and those with a gap of over 6 eV were about 1.2 eV off. The work and the dipole are unchecked. About a fifth of the library was added after this comparison: most of its magnets, ordered alloys and semimetals, every crystal of over 24 atoms, and those with Pr, Nd or a noble gas.", "properties": {"valence offset": {"bar": "missed, with a mean error in a change of 0.92 eV, against a bar of 0.35 and 1.76 for predicting no change", "least_change_taken_as_resolved": "0.95 eV"}, "conduction offset": {"bar": "missed, with a mean error in a change of 0.70 eV, against a bar of 0.35 and 1.42 for predicting no change", "least_change_taken_as_resolved": "0.95 eV"}}}, "warnings": ["Nothing tests how far the two crystals would react in time, or whether this interface could be grown. Other faces, endings or oxygen contents can give very different values."], "caution": "Some of these results are doubtful; see the notes after them.", "substrate": {"formula": "ZrOS", "space_group": "P2_13", "lattice_lengths_A": [5.708, 5.708, 5.708], "face": "(100)", "cells_in_the_ending": 1, "outer_planes_before_relaxing": "S, O at 1.0 Å, Zr at 1.5 Å, Zr at 2.3 Å", "on_the_relaxed_bare_face": "each element's outermost atom lies at a depth of 0.0 Å for S, 1.0 Å for O and 1.5 Å for Zr", "hse06_gap_eV": 3.48, "r2scan_rvv10_gap_without_spin_orbit_coupling_eV": 2.82, "spin_orbit_coupling_included": true, "bare_ionisation_energy_eV": 7.72, "bare_electron_affinity_eV": 4.24}, "film": {"formula": "ThOS", "space_group": "P4/nmm", "lattice_lengths_A": [3.967, 3.967, 6.753], "face": "(001)", "cells_in_the_ending": 1, "outer_planes_before_relaxing": "S, Th at 1.1 Å, O₂ at 2.4 Å", "on_the_relaxed_bare_face": "each element's outermost atom lies at a depth of 0.0 Å for S, 1.1 Å for Th and 2.4 Å for O", "note": "The lattice lengths are the unstrained crystal's, and the bare levels the strained film's.", "hse06_gap_eV": 1.85, "r2scan_rvv10_gap_without_spin_orbit_coupling_eV": 1.46, "spin_orbit_coupling_included": true, "bare_ionisation_energy_eV": 6.82, "bare_electron_affinity_eV": 4.97}, "fit": "2 cells of ThOS(001) on 1 of ZrOS(100), with [1-10] along [010], in 32.6 Å² and 90 atoms; the film is strained by +1.8% and +1.8% in the plane and −1.6% along its normal", "values": {"valence_offset_eV": -0.05, "conduction_offset_eV": -1.68, "work_of_separation_J_per_m2": 1.61, "shortest_distance_across_A": 2.45, "interface_dipole_eV": -0.95, "alignment": "between types I and II, as the two valence edges are nearly level"}, "standard_errors": {"work_of_separation_J_per_m2": 0.02, "interface_dipole_eV": 0.41}, "definitions": {"valence_offset_eV": "The film's valence edge less the substrate's.", "conduction_offset_eV": "The film's conduction edge less the substrate's.", "work_of_separation_J_per_m2": "The energy to part the interface into two relaxed slabs, with the film still strained.", "shortest_distance_across_A": "The shortest distance between an atom of the substrate and one of the film.", "interface_dipole_eV": "How far joining raises the film's levels against the substrate's, from where a common vacuum level puts them.", "standard_errors": "Rough allowances for tied endings, a field in a slab, charge in r²SCAN's bands or a semimetal's gap on the k-mesh. They aren't statistical, and leave out the method's own error."}, "search": ["the learned potential PET-MAD, with D3's dispersion, relaxed 30 placings of 3 pairs of endings, and has a work of separation of 1.49 J/m² for this one", "ZrOS ends, before relaxing and in one cell of its face, in S, O at 1.0 Å, Zr at 1.5 Å, Zr at 2.3 Å", "ThOS ends, before relaxing and in one cell of its face, in S, Th at 1.1 Å, O₂ at 2.4 Å"], "other_endings": ["in the same DFT with ZrOS ending in OS, Zr at 0.5 Å, Zr at 1.4 Å, OS at 1.9 Å, which ranks 0.06 J/m² behind: valence offset −0.05 eV, conduction offset −1.68 eV, dipole −0.13 eV and work of separation 1.56 J/m², with a bare ionisation energy of 6.90 eV for ZrOS and Th–O nearest across (its joined cell's furthest atom, of S, moved 0.51 Å)", "in the same DFT with ZrOS ending in Zr, OS at 0.5 Å, OS at 1.5 Å, Zr at 2.0 Å, which ranks 0.61 J/m² behind: valence offset +0.05 eV, conduction offset −1.59 eV, dipole +1.25 eV and work of separation 1.12 J/m², with a bare ionisation energy of 5.62 eV for ZrOS and S–Zr nearest across (its joined cell's furthest atom, of O, moved 0.74 Å)", "another pair of endings ties with the first, in this ranking or in the potential's alone, so its values could have come first"], "bonding": "shortest distance across 2.45 Å (Th–O, the film's atom first); contacts within 1.17 times their covalent radii and 0.7 Å of both atoms' shortest: Th–O 3.1 per nm² at 2.45 Å, S–Zr 6.1 per nm² at 2.55–2.72 Å, Th–S 3.1 per nm² at 2.83 Å", "structure": {"cell_A": [[5.708, 0.0, 0.0], [0.0, 5.708, 0.0], [0.0, 0.0, 60.48]], "symbols": "S O Zr Zr O S S O Zr Zr O S S O Zr Zr O S S O Zr Zr O S S O Zr Zr O S S O Zr Zr O S S O Zr Zr O S S Th O O Th S S Th O O Th S S Th O O Th S S Th O O Th S S Th O O Th S S Th O O Th S S Th O O Th S S Th O O Th S", "substrate_atoms": 42, "positions_from_the_learned_potential_A": [[5.55, 0.61, 7.27], [5.3, 3.35, 8.29], [0.77, 4.81, 8.82], [4.8, 1.88, 9.45], [0.47, 0.59, 10.18], [3.23, 5.3, 9.8], [0.46, 3.36, 11.08], [3.34, 2.39, 10.92], [1.88, 1.06, 11.57], [3.88, 3.86, 12.31], [2.33, 5.16, 12.79], [5.21, 0.48, 12.91], [2.38, 2.38, 13.83], [5.17, 3.39, 13.9], [1.02, 4.69, 14.38], [4.69, 1.83, 15.19], [0.54, 0.54, 15.67], [3.33, 5.24, 15.74], [0.47, 3.33, 16.68], [3.39, 2.31, 16.75], [1.83, 1.02, 17.23], [3.88, 3.88, 18.04], [2.31, 5.17, 18.52], [5.24, 0.47, 18.59], [2.38, 2.38, 19.54], [5.17, 3.39, 19.6], [1.02, 4.69, 20.09], [4.69, 1.83, 20.89], [0.54, 0.54, 21.38], [3.33, 5.24, 21.44], [0.46, 3.32, 22.38], [3.4, 2.33, 22.47], [1.84, 1.03, 22.91], [3.87, 3.89, 23.79], [2.23, 5.12, 24.17], [5.22, 0.47, 24.26], [2.36, 2.31, 25.23], [5.32, 3.36, 25.27], [1.04, 4.81, 25.87], [4.64, 1.8, 26.37], [0.46, 0.74, 27.17], [3.4, 4.86, 26.88], [3.51, 4.15, 53.21], [0.66, 4.14, 52.1], [4.94, 5.57, 50.81], [4.94, 2.72, 50.81], [3.52, 4.14, 49.5], [0.66, 4.14, 48.44], [3.52, 4.14, 46.58], [0.66, 4.15, 45.5], [4.94, 5.57, 44.18], [4.94, 2.72, 44.19], [3.52, 4.14, 42.86], [0.66, 4.14, 41.79], [3.52, 4.14, 39.93], [0.66, 4.15, 38.86], [4.94, 5.57, 37.54], [4.94, 2.72, 37.54], [3.52, 4.14, 36.22], [0.66, 4.14, 35.15], [3.52, 4.14, 33.29], [0.66, 4.12, 32.23], [4.96, 5.56, 30.88], [4.97, 2.73, 30.95], [3.5, 4.18, 29.61], [0.56, 3.82, 28.38], [0.66, 1.29, 53.21], [3.52, 1.29, 52.1], [2.09, 2.72, 50.81], [2.09, 5.57, 50.81], [0.66, 1.29, 49.5], [3.52, 1.29, 48.44], [0.66, 1.29, 46.58], [3.52, 1.29, 45.5], [2.09, 2.72, 44.18], [2.09, 5.57, 44.19], [0.66, 1.29, 42.86], [3.52, 1.29, 41.79], [0.66, 1.29, 39.93], [3.52, 1.29, 38.86], [2.09, 2.72, 37.54], [2.09, 5.57, 37.54], [0.66, 1.29, 36.22], [3.52, 1.29, 35.15], [0.66, 1.29, 33.29], [3.52, 1.31, 32.2], [2.07, 2.72, 30.93], [2.07, 5.57, 30.86], [0.65, 1.25, 29.55], [3.51, 1.55, 28.67]], "relaxed_positions_A": [[5.55, 0.61, 7.27], [5.3, 3.35, 8.29], [0.77, 4.81, 8.82], [4.8, 1.88, 9.45], [0.47, 0.59, 10.18], [3.23, 5.3, 9.8], [0.46, 3.36, 11.08], [3.34, 2.39, 10.92], [1.88, 1.06, 11.57], [3.88, 3.86, 12.31], [2.33, 5.16, 12.79], [5.21, 0.48, 12.91], [2.38, 2.38, 13.83], [5.17, 3.39, 13.9], [1.02, 4.69, 14.38], [4.69, 1.83, 15.19], [0.54, 0.54, 15.67], [3.33, 5.24, 15.74], [0.47, 3.33, 16.68], [3.39, 2.31, 16.75], [1.83, 1.02, 17.23], [3.88, 3.88, 18.04], [2.31, 5.17, 18.52], [5.24, 0.47, 18.59], [2.38, 2.38, 19.54], [5.17, 3.39, 19.6], [1.02, 4.69, 20.09], [4.69, 1.83, 20.89], [0.54, 0.54, 21.38], [3.33, 5.24, 21.44], [0.46, 3.33, 22.38], [3.41, 2.33, 22.47], [1.84, 1.03, 22.91], [3.87, 3.89, 23.79], [2.24, 5.13, 24.18], [5.22, 0.47, 24.27], [2.37, 2.31, 25.22], [5.33, 3.37, 25.27], [1.05, 4.81, 25.88], [4.65, 1.81, 26.38], [0.48, 0.76, 27.16], [3.42, 4.83, 26.87], [3.5, 4.14, 53.22], [0.65, 4.13, 52.11], [4.94, 5.56, 50.82], [4.94, 2.71, 50.82], [3.51, 4.13, 49.51], [0.65, 4.13, 48.44], [3.51, 4.13, 46.58], [0.65, 4.14, 45.51], [4.93, 5.56, 44.19], [4.93, 2.71, 44.19], [3.51, 4.13, 42.87], [0.65, 4.13, 41.8], [3.51, 4.13, 39.94], [0.65, 4.14, 38.87], [4.93, 5.56, 37.55], [4.93, 2.71, 37.55], [3.51, 4.13, 36.22], [0.65, 4.13, 35.16], [3.51, 4.13, 33.3], [0.65, 4.11, 32.25], [4.95, 5.55, 30.88], [4.96, 2.71, 30.96], [3.5, 4.16, 29.62], [0.57, 3.81, 28.37], [0.65, 1.28, 53.22], [3.51, 1.28, 52.11], [2.08, 2.71, 50.82], [2.08, 5.56, 50.82], [0.65, 1.28, 49.51], [3.51, 1.28, 48.44], [0.65, 1.28, 46.58], [3.51, 1.28, 45.51], [2.08, 2.71, 44.19], [2.08, 5.56, 44.19], [0.65, 1.28, 42.87], [3.51, 1.28, 41.8], [0.65, 1.28, 39.94], [3.51, 1.28, 38.87], [2.08, 2.71, 37.55], [2.08, 5.56, 37.55], [0.65, 1.28, 36.22], [3.51, 1.28, 35.16], [0.65, 1.28, 33.3], [3.51, 1.3, 32.22], [2.06, 2.71, 30.94], [2.06, 5.55, 30.86], [0.64, 1.24, 29.56], [3.5, 1.52, 28.64]], "largest_force_eV_per_A": 0.048}, "notes_on_the_results": {"warnings": ["The joined cell has rearranged, moving an atom of S in ZrOS by 3.4 Å, and another search could end elsewhere."]}, "run_times": ["structure search with the learned potential PET-MAD and D3 (90 atoms): 242 s on 16 vCPUs (Intel Xeon).", "r²SCAN+rVV10 potentials and edges of a bulk crystal in our DFT code, 2 runs (6 to 12 atoms): 5 to 9 s each on 16 vCPUs (AMD EPYC, Intel Xeon).", "HSE06 band edges of a bulk crystal in our DFT code, 2 runs (6 to 12 atoms): 6 to 12 s each on 16 vCPUs (AMD EPYC).", "r²SCAN+rVV10 relaxation of a slab in our DFT code, 7 runs (42 to 90 atoms): 54 to 570 s each on 16 vCPUs (AMD EPYC, Intel Xeon).", "r²SCAN+rVV10 single point of a slab in our DFT code, 7 runs (42 to 90 atoms): 12 to 204 s each on 16 vCPUs (AMD EPYC, Intel Xeon)."]}